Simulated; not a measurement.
{"material": "Pnma LaAsTe(101) on I-42d CuAlTe₂(001)", "family": "junctions of semiconductors and insulators", "design": {"substrate": "CuAlTe2", "film": "LaAsTe", "fit": 1}, "method": "One abrupt interface between two stoichiometric slabs in vacuum, at 0 K, with the film strained to the substrate. Indices are on the axes of each space group's standard setting. Each crystal was relaxed beforehand in r²SCAN+rVV10 in VASP. The learned potential PET-MAD ranked its faces and endings, and with D3 chose the arrangement, and but for magnetic metals and some other magnets set the film's thinning and inner displacements and each slab's far face, which DFT holds as they are. r²SCAN+rVV10 in our DFT code (PAW, 480 eV, dipole correction) relaxed up to 6 Å on each side of the interface, and the same atoms of each slab alone, for up to three pairs of endings. The values are those of the pair with the highest work of separation less the cost of its two cuts, which is the potential's less what the bare slabs gain in DFT. Band edges are those of the unstrained bulk crystals in HSE06, plus any spin–orbit shift from r²SCAN in VASP, lined up by the atoms' potentials in each slab's middle, and followed to the interface along any field there.", "check_against_measurements": {"summary": "The valence offsets were compared with published measurements on 103 pairs, whatever face was measured, and the conduction offsets on 40, many of them derived from measured gaps. They were 0.91 and 0.93 eV off (root mean square). Half of the valence offsets were within 0.38 eV, but 19 missed by over 1 eV, and the worst by 3.9 eV. Sorted afterwards, those with a face that is said to be made neutral by a partly filled plane, or with a warning of a field, did no better than predicting no change, and those with a gap of over 6 eV were about 1.2 eV off. The work and the dipole are unchecked. About a fifth of the library was added after this comparison: most of its magnets, ordered alloys and semimetals, every crystal of over 24 atoms, and those with Pr, Nd or a noble gas.", "properties": {"valence offset": {"bar": "missed, with a mean error in a change of 0.92 eV, against a bar of 0.35 and 1.76 for predicting no change", "least_change_taken_as_resolved": "0.95 eV"}, "conduction offset": {"bar": "missed, with a mean error in a change of 0.70 eV, against a bar of 0.35 and 1.42 for predicting no change", "least_change_taken_as_resolved": "0.95 eV"}}}, "known_limit": "Our DFT code often warns that a k-mesh, which is shifted off Γ, lacks the crystal's symmetry. For 107 bulk crystals with that warning, the HSE06 gaps were within 0.1 eV of VASP's. Its effect on the slabs is untested.", "warnings": ["Spin–orbit coupling may close or invert LaAsTe's gap, which these edges don't allow for, so they may be out by a few tenths of an eV.", "Nothing tests how far the two crystals would react in time, or whether this interface could be grown. Other faces, endings or oxygen contents can give very different values."], "caution": "Some of these results are doubtful; see the notes after them.", "substrate": {"formula": "CuAlTe2", "space_group": "I-42d", "lattice_lengths_A": [6.017, 6.017, 11.96], "face": "(001)", "cells_in_the_ending": 1, "outer_planes_before_relaxing": "Te, CuAl at 1.5 Å, Te₂ at 3.0 Å (the cut goes through a plane of Te₂, and leaves it partly filled, with Te)", "on_the_relaxed_bare_face": "each element's outermost atom lies at a depth of 0.0 Å for Te, 2.0 Å for Cu and 2.1 Å for Al", "hse06_gap_eV": 2.11, "r2scan_rvv10_gap_without_spin_orbit_coupling_eV": 1.69, "spin_orbit_coupling_included": true, "bare_ionisation_energy_eV": 5.93, "bare_electron_affinity_eV": 3.82}, "film": {"formula": "LaAsTe", "space_group": "Pnma", "lattice_lengths_A": [7.898, 4.183, 10.36], "face": "(101)", "cells_in_the_ending": 1, "outer_planes_before_relaxing": "LaTe, Te at 1.2 Å, LaAs at 2.0 Å, As at 2.5 Å", "on_the_relaxed_bare_face": "each element's outermost atom lies at a depth of 0.0 Å for Te, 0.5 Å for La and 2.1 Å for As", "note": "The lattice lengths are the unstrained crystal's, and the bare levels the strained film's.", "hse06_gap_eV": 0.46, "r2scan_rvv10_gap_without_spin_orbit_coupling_eV": 0.27, "spin_orbit_coupling_included": true, "bare_ionisation_energy_eV": 4.21, "bare_electron_affinity_eV": 3.75}, "fit": "2 cells of LaAsTe(101) on 3 of CuAlTe₂(001), with [010] along [110], in 108.6 Å² and 180 atoms; the film is strained by +1.7% and −2.0% in the plane and +0.4% along its normal", "values": {"valence_offset_eV": 0.65, "conduction_offset_eV": -1.0, "work_of_separation_J_per_m2": 0.4, "shortest_distance_across_A": 2.59, "interface_dipole_eV": -1.06, "alignment": "straddling (type I), with the lower conduction edge in LaAsTe and the higher valence edge in LaAsTe"}, "standard_errors": {}, "definitions": {"valence_offset_eV": "The film's valence edge less the substrate's.", "conduction_offset_eV": "The film's conduction edge less the substrate's.", "work_of_separation_J_per_m2": "The energy to part the interface into two relaxed slabs, with the film still strained.", "shortest_distance_across_A": "The shortest distance between an atom of the substrate and one of the film.", "interface_dipole_eV": "How far joining raises the film's levels against the substrate's, from where a common vacuum level puts them."}, "search": ["the learned potential PET-MAD, with D3's dispersion, relaxed 32 placings, and has a work of separation of 0.35 J/m² for this one", "CuAlTe₂ ends, before relaxing and in one cell of its face, in Te, CuAl at 1.5 Å, Te₂ at 3.0 Å (the cut goes through a plane of Te₂, and leaves it partly filled, with Te)", "LaAsTe ends, before relaxing and in one cell of its face, in LaTe, Te at 1.2 Å, LaAs at 2.0 Å, As at 2.5 Å"], "other_endings": [], "bonding": "shortest distance across 2.59 Å (Te–Cu, the film's atom first); contacts within 1.17 times their covalent radii and 0.7 Å of both atoms' shortest: Te–Cu 0.9 per nm² at 2.59 Å, Te–Al 0.9 per nm² at 2.71 Å, La–Te 1.8 per nm² at 3.16–3.19 Å", "structure": {"cell_A": [[6.017, 6.017, 0.0], [-12.035, 6.017, 0.0], [0.0, 0.0, 61.44]], "symbols": "Te Cu Al Te Te Cu Al Te Te Cu Al Te Te Cu Al Te Te Cu Al Te Te Cu Al Te Te Cu Al Te Te Cu Al Te Te Cu Al Te Te Cu Al Te Te Cu Al Te Te Cu Al Te Te Cu Al Te Te Cu Al Te Te Cu Al Te Te Cu Al Te Te Cu Al Te Te Cu Al Te Te Cu Al Te Te Cu Al Te Te Cu Al Te Te La Te As La As As La As Te La Te Te La Te As La As As La As Te La Te Te La Te As La As As La As Te La Te Te La Te As La As As La As Te La Te Te La Te As La As As La As Te La Te Te La Te As La As As La As Te La Te Te La Te As La As As La As Te La Te Te La Te As La As As La As Te La Te", "substrate_atoms": 84, "positions_from_the_learned_potential_A": [[-7.62, 4.87, 6.97], [-2.39, 9.66, 8.96], [-6.56, 5.57, 9.06], [-4.5, 10.53, 10.29], [-1.6, 7.62, 10.33], [-3.02, 6.02, 11.78], [-5.99, 9.02, 11.83], [-7.52, 4.57, 13.31], [-4.51, 7.47, 13.31], [-6.02, 6.02, 14.81], [-3.01, 9.03, 14.81], [-1.45, 7.52, 16.3], [-4.57, 10.53, 16.3], [-6.02, 9.03, 17.8], [-3.01, 6.02, 17.8], [-4.51, 7.58, 19.29], [-7.52, 4.46, 19.29], [-3.01, 9.03, 20.79], [-6.02, 6.02, 20.79], [-4.46, 10.53, 22.28], [-1.56, 7.52, 22.28], [-3.12, 6.14, 23.82], [-5.92, 8.9, 23.82], [-7.3, 4.5, 25.63], [-4.54, 7.44, 25.55], [-5.26, 4.64, 27.44], [-3.16, 9.18, 27.03], [-4.83, 10.94, 27.99], [4.41, 4.87, 6.97], [3.63, 3.64, 8.96], [5.47, 5.57, 9.06], [1.52, 4.51, 10.29], [-7.62, 7.62, 10.33], [-9.04, 6.02, 11.78], [0.03, 3.0, 11.83], [4.51, 4.57, 13.31], [-10.53, 7.47, 13.31], [0.0, 0.0, 14.81], [3.01, 3.01, 14.81], [-7.47, 7.52, 16.3], [1.45, 4.51, 16.3], [0.0, 3.01, 17.8], [-9.03, 6.02, 17.8], [1.5, 1.56, 19.29], [-7.52, 10.48, 19.29], [3.01, 3.01, 20.79], [0.0, 0.0, 20.79], [1.56, 4.51, 22.28], [-7.58, 7.52, 22.28], [-8.81, 5.87, 23.86], [-0.04, 3.03, 23.7], [4.45, 4.5, 25.1], [-10.42, 7.6, 25.09], [0.02, 0.04, 26.14], [2.4, 3.65, 26.46], [1.68, 4.7, 28.55], [-1.6, 4.87, 6.97], [-2.39, 3.64, 8.96], [-0.54, 5.57, 9.06], [-4.5, 4.51, 10.29], [-1.6, 1.6, 10.33], [2.99, 6.02, 11.78], [-5.99, 3.0, 11.83], [-1.5, 4.57, 13.31], [1.5, 7.47, 13.31], [0.0, 6.02, 14.81], [-3.01, 3.01, 14.81], [-1.45, 1.5, 16.3], [-4.57, 4.51, 16.3], [-6.02, 3.01, 17.8], [3.01, 6.02, 17.8], [1.5, 7.58, 19.29], [-1.5, 4.46, 19.29], [-3.01, 3.01, 20.79], [0.0, 6.02, 20.79], [-4.46, 4.51, 22.28], [-1.56, 1.5, 22.28], [2.99, 6.04, 23.71], [-0.05, 9.05, 23.78], [-1.51, 4.62, 25.17], [1.44, 7.42, 25.17], [0.5, 5.42, 26.52], [-3.4, 3.33, 26.4], [-3.45, 3.38, 28.88], [-6.49, 9.47, 54.47], [-3.33, 9.31, 53.94], [-1.18, 7.14, 53.22], [-0.26, 3.2, 52.37], [-9.03, 8.98, 52.37], [-4.3, 7.28, 51.84], [-3.85, 9.82, 51.16], [-2.12, 5.08, 50.91], [1.17, 4.8, 50.85], [-7.05, 10.01, 50.01], [-4.85, 7.82, 48.86], [-1.62, 7.6, 48.8], [-0.77, 3.73, 48.06], [2.46, 3.51, 48.01], [-4.39, 10.34, 46.88], [-3.53, 6.53, 46.07], [-0.28, 6.28, 46.05], [1.43, 1.6, 45.59], [1.9, 4.02, 44.96], [-5.42, 8.36, 44.51], [-2.17, 8.12, 44.49], [-1.33, 4.31, 43.67], [0.85, 2.11, 42.55], [-4.94, 10.91, 42.49], [-4.09, 7.05, 41.75], [-0.86, 6.82, 41.7], [1.32, 4.63, 40.58], [-6.85, 9.85, 39.77], [-3.6, 9.6, 39.74], [-1.89, 4.92, 39.28], [-1.42, 7.34, 38.66], [0.28, 2.65, 38.2], [-5.49, 11.44, 38.18], [-4.65, 7.62, 37.36], [-2.46, 5.43, 36.24], [0.77, 5.2, 36.19], [-10.42, 7.36, 35.45], [-4.18, 10.14, 35.39], [-1.99, 7.94, 34.16], [-1.22, 4.22, 33.43], [2.07, 3.89, 33.42], [-5.18, 8.13, 33.03], [-4.73, 10.68, 32.45], [-3.04, 5.93, 31.74], [0.23, 5.73, 31.87], [1.02, 1.93, 31.13], [-5.79, 8.86, 30.21], [-2.45, 8.4, 29.52], [-9.5, 6.46, 54.47], [-6.33, 6.31, 53.94], [-4.19, 4.13, 53.22], [2.75, 6.21, 52.37], [-6.02, 11.99, 52.37], [-7.31, 4.28, 51.84], [-6.86, 6.81, 51.16], [0.89, 8.09, 50.91], [-1.84, 1.79, 50.85], [-10.06, 7.0, 50.01], [-7.86, 4.81, 48.86], [-4.63, 4.59, 48.8], [2.23, 6.74, 48.06], [-0.55, 0.5, 48.01], [-7.39, 7.33, 46.88], [-6.54, 3.52, 46.07], [-3.29, 3.27, 46.05], [4.44, 4.61, 45.59], [-1.11, 1.02, 44.96], [-8.43, 5.35, 44.51], [-5.18, 5.11, 44.49], [1.68, 7.32, 43.67], [3.86, 5.12, 42.55], [-7.95, 7.9, 42.49], [-7.1, 4.04, 41.75], [-3.87, 3.82, 41.7], [-1.69, 1.62, 40.58], [-9.86, 6.84, 39.77], [-6.61, 6.59, 39.74], [1.12, 7.93, 39.28], [-4.43, 4.33, 38.66], [3.29, 5.66, 38.2], [-8.5, 8.43, 38.18], [-7.66, 4.62, 37.36], [0.54, 8.44, 36.24], [-2.24, 2.2, 36.19], [-7.41, 10.37, 35.45], [-7.19, 7.13, 35.39], [-4.99, 4.94, 34.18], [1.75, 7.18, 33.43], [-0.91, 0.87, 33.42], [-8.18, 5.12, 33.07], [-7.71, 7.74, 32.46], [0.01, 9.0, 31.76], [-2.77, 2.71, 31.96], [4.12, 4.87, 31.18], [-8.92, 5.84, 30.32], [-5.87, 5.78, 29.7]], "relaxed_positions_A": [[-7.62, 4.87, 6.97], [-2.39, 9.66, 8.96], [-6.56, 5.57, 9.06], [-4.5, 10.53, 10.29], [-1.6, 7.62, 10.33], [-3.02, 6.02, 11.78], [-5.99, 9.02, 11.83], [-7.52, 4.57, 13.31], [-4.51, 7.47, 13.31], [-6.02, 6.02, 14.81], [-3.01, 9.03, 14.81], [-1.45, 7.52, 16.3], [-4.57, 10.53, 16.3], [-6.02, 9.03, 17.8], [-3.01, 6.02, 17.8], [-4.51, 7.58, 19.29], [-7.52, 4.46, 19.29], [-3.01, 9.03, 20.79], [-6.02, 6.02, 20.79], [-4.46, 10.53, 22.28], [-1.56, 7.52, 22.28], [-3.11, 6.13, 23.79], [-5.93, 8.93, 23.83], [-7.28, 4.53, 25.66], [-4.5, 7.46, 25.52], [-5.21, 4.52, 27.52], [-3.18, 9.22, 27.04], [-4.88, 10.95, 28.01], [4.41, 4.87, 6.97], [3.63, 3.64, 8.96], [5.47, 5.57, 9.06], [1.52, 4.51, 10.29], [-7.62, 7.62, 10.33], [-9.04, 6.02, 11.78], [0.03, 3.0, 11.83], [4.51, 4.57, 13.31], [-10.53, 7.47, 13.31], [0.0, 0.0, 14.81], [3.01, 3.01, 14.81], [-7.47, 7.52, 16.3], [1.45, 4.51, 16.3], [0.0, 3.01, 17.8], [-9.03, 6.02, 17.8], [1.5, 1.56, 19.29], [-7.52, 10.48, 19.29], [3.01, 3.01, 20.79], [0.0, 0.0, 20.79], [1.56, 4.51, 22.28], [-7.58, 7.52, 22.28], [-8.82, 5.88, 23.85], [-0.02, 3.03, 23.72], [4.44, 4.52, 25.12], [-10.4, 7.6, 25.11], [0.01, 0.07, 26.14], [2.39, 3.67, 26.5], [1.65, 4.72, 28.6], [-1.6, 4.87, 6.97], [-2.39, 3.64, 8.96], [-0.54, 5.57, 9.06], [-4.5, 4.51, 10.29], [-1.6, 1.6, 10.33], [2.99, 6.02, 11.78], [-5.99, 3.0, 11.83], [-1.5, 4.57, 13.31], [1.5, 7.47, 13.31], [0.0, 6.02, 14.81], [-3.01, 3.01, 14.81], [-1.45, 1.5, 16.3], [-4.57, 4.51, 16.3], [-6.02, 3.01, 17.8], [3.01, 6.02, 17.8], [1.5, 7.58, 19.29], [-1.5, 4.46, 19.29], [-3.01, 3.01, 20.79], [0.0, 6.02, 20.79], [-4.46, 4.51, 22.28], [-1.56, 1.5, 22.28], [2.99, 6.04, 23.7], [-0.05, 9.05, 23.8], [-1.53, 4.61, 25.16], [1.41, 7.37, 25.17], [0.45, 5.4, 26.55], [-3.35, 3.23, 26.42], [-3.37, 3.26, 28.89], [-6.5, 9.48, 54.5], [-3.34, 9.33, 53.97], [-1.19, 7.16, 53.24], [-0.27, 3.22, 52.4], [-9.04, 9.0, 52.4], [-4.31, 7.3, 51.87], [-3.86, 9.83, 51.19], [-2.13, 5.1, 50.93], [1.16, 4.81, 50.88], [-7.06, 10.03, 50.03], [-4.87, 7.84, 48.88], [-1.63, 7.61, 48.83], [-0.79, 3.75, 48.09], [2.45, 3.52, 48.03], [-4.4, 10.35, 46.91], [-3.54, 6.54, 46.1], [-0.29, 6.3, 46.08], [1.42, 1.61, 45.62], [1.89, 4.04, 44.99], [-5.44, 8.37, 44.53], [-2.18, 8.13, 44.51], [-1.34, 4.32, 43.7], [0.84, 2.13, 42.58], [-4.95, 10.93, 42.52], [-4.1, 7.07, 41.78], [-0.87, 6.84, 41.73], [1.31, 4.64, 40.6], [-6.86, 9.86, 39.79], [-3.61, 9.61, 39.77], [-1.9, 4.93, 39.31], [-1.43, 7.36, 38.68], [0.27, 2.67, 38.23], [-5.5, 11.45, 38.21], [-4.66, 7.64, 37.39], [-2.47, 5.45, 36.27], [0.76, 5.22, 36.21], [-10.43, 7.37, 35.47], [-4.19, 10.16, 35.42], [-1.99, 7.95, 34.23], [-1.18, 4.19, 33.51], [2.09, 3.87, 33.44], [-5.19, 8.16, 33.05], [-4.76, 10.72, 32.43], [-3.05, 5.96, 31.86], [0.22, 5.75, 31.89], [1.09, 1.86, 31.17], [-5.74, 8.79, 30.19], [-2.42, 8.38, 29.5], [-9.51, 6.47, 54.5], [-6.35, 6.32, 53.97], [-4.2, 4.15, 53.24], [2.74, 6.23, 52.4], [-6.03, 12.01, 52.4], [-7.32, 4.29, 51.87], [-6.87, 6.83, 51.19], [0.88, 8.11, 50.93], [-1.85, 1.81, 50.88], [-10.07, 7.02, 50.03], [-7.87, 4.83, 48.88], [-4.64, 4.6, 48.83], [2.22, 6.76, 48.09], [-0.56, 0.51, 48.03], [-7.41, 7.34, 46.91], [-6.55, 3.53, 46.1], [-3.3, 3.29, 46.08], [4.43, 4.62, 45.62], [-1.12, 1.03, 44.99], [-8.44, 5.37, 44.53], [-5.19, 5.12, 44.51], [1.67, 7.33, 43.7], [3.85, 5.14, 42.58], [-7.96, 7.92, 42.52], [-7.11, 4.06, 41.78], [-3.88, 3.83, 41.73], [-1.7, 1.63, 40.6], [-9.87, 6.85, 39.79], [-6.62, 6.61, 39.77], [1.11, 7.94, 39.31], [-4.44, 4.35, 38.68], [3.28, 5.67, 38.23], [-8.51, 8.44, 38.21], [-7.67, 4.63, 37.39], [0.53, 8.45, 36.27], [-2.25, 2.21, 36.21], [-7.42, 10.38, 35.47], [-7.2, 7.15, 35.42], [-5.0, 4.96, 34.26], [1.78, 7.15, 33.51], [-0.91, 0.87, 33.44], [-8.2, 5.14, 33.08], [-7.73, 7.75, 32.43], [-0.02, 9.02, 31.88], [-2.82, 2.77, 31.97], [4.19, 4.83, 31.21], [-8.85, 5.77, 30.27], [-5.76, 5.68, 29.77]], "largest_force_eV_per_A": 0.039}, "notes_on_the_results": {"warnings": ["CuAlTe₂'s bare levels, and so the dipole, are those of its partly filled plane, and may be far from a real surface's. So may the line-up, where the crystals hardly bond.", "The joined cell has rearranged, moving an atom of Cu in CuAlTe₂ by 1.9 Å, and another search could end elsewhere."]}, "run_times": ["structure search with the learned potential PET-MAD and D3 (180 atoms): 365 s on 16 vCPUs (AMD EPYC).", "r²SCAN+rVV10 potentials and edges of a bulk crystal in our DFT code, 2 runs (8 to 12 atoms): 8 to 10 s each on 16 vCPUs (AMD EPYC, Intel Xeon).", "HSE06 band edges of a bulk crystal in our DFT code, 2 runs (8 to 12 atoms): 17 to 24 s each on 16 vCPUs (AMD EPYC).", "r²SCAN+rVV10 relaxation of a slab in our DFT code, 3 runs (84 to 180 atoms): 128 to 1,898 s each on 16 vCPUs (Intel Xeon).", "r²SCAN+rVV10 single point of a slab in our DFT code, 3 runs (84 to 180 atoms): 97 to 739 s each on 16 vCPUs (AMD EPYC, Intel Xeon)."]}